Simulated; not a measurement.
{"title": "Ordered monolayers of R–NH₂ (R = octyl) on bare rutile GeO₂(110)", "method": "Plane-wave PAW DFT in VASP 6.6.1, at 0 K with no vibrations. rev-vdW-DF2 relaxed the structures, and r²SCAN+rVV10, optB88-vdW and BEEF-vdW are single points on those. The three vdW-DFs use VASP's recommended PAW datasets at 500 eV, and r²SCAN+rVV10 harder ones at 600 eV. The single points have real-space projectors, a dipole correction and on a metal a finer mesh of k-points than the relaxations. Smearing is Gaussian, of 0.15 eV on a metal and otherwise 0.03, and energies are extrapolated to none. At each density, rigid molecules with extended chains were packed from random starts, the learned potential PET-MAD-S with D3 relaxed and varied the best of those, and DFT relaxed the lowest few. The free molecule is the lowest of up to four conformers, with its chain extended. A second search on the potential began from the lowest arrangements of the heads and their protons that it had found with ethyl tails.", "known_errors": "This kind of calculation missed our marks against measured monolayers, each of which was compared at its measured density, or else at the one with the lowest energy per molecule. For 33 layers the change of work function was off by 0.5 to 0.6 eV (69 to 87%, by the functional), mostly too negative, which is about as poor as guessing one value. Only 8 of those were measured from a clean face, and there rev-vdW-DF2 was off by 0.4 eV (56%). The tilts of 22 were off by 23° (109%), mostly too large. The thicknesses of 13 were off by 18%, and the densities of 18 by 19%, both mostly too small. The energies are unchecked. A second, harder search of 55 random layers found a packing over 0.1 eV lower for 3 of them, by up to 0.3 eV (16%). It moved their changes of work function, which depend strongly on the packing, by about 0.14 eV (12%) on average, and by up to 1.6 eV. Finer k-points moved 16 layers' energies by at most 0.02 eV (0.3% on average). The layer is a perfect crystal with at most three molecules in its cell, on a flat face. So small a cell can space the heads unevenly, which overstates a layer's crowding. A real layer has disordered chains, domains and pinholes, and may rebuild the face, as thiolates do on Cu, Ag and Au by binding adatoms. The search started from the stated form of the head, with acidic protons free to move, so another form may be lower. No barrier to forming the layer, or to its falling apart, was calculated. The energies leave out the entropy that a gas loses on binding, and any solvent, so they don't by themselves say which density forms. ", "face": {"name": "bare rutile GeO₂(110)", "made": "The slab was cut from the bulk crystal, with 4 trilayers, of which the lowest 2 are held. Its back is bare and relaxed. It keeps the lattice constants of r²SCAN+rVV10, and was relaxed again in each layer's own cell.", "caveat": "Binding on this face changes with the number of layers. On the bare slab, split water is bound about 0.1 eV (7%) more weakly than with five or six."}, "molecule": {"formula": "C₈H₁₉N", "smiles": "NCCCCCCCC", "R": "octyl"}, "equation": "R–NH₂ → RNH₂*", "notation": "* marks what is on the face, and a negative energy is downhill from the clean face and the gas. A tilt is from the face's normal, and the thickness runs from the clean face's highest atom to each molecule's highest, both other than H, and is averaged over the cell's molecules. The change of work function is that of the vacuum level over the face, against that under the slab. It leaves out band bending.", "layers": [{"molecules_per_nm²": 4.2, "area_per_molecule_Å²": 23.8, "molecules_in_the_cell": 3, "k_points": "3×2", "energy_of_the_equation_per_molecule_eV": {"rev-vdW-DF2": -1.96, "r²SCAN+rVV10": -2.08, "optB88-vdW": -2.27, "BEEF-vdW": -1.61}, "energy_per_area_in_rev-vdW-DF2_eV_per_nm²": -8.2, "change_of_work_function_eV": {"rev-vdW-DF2": -2.82, "r²SCAN+rVV10": -2.89, "optB88-vdW": -2.83, "BEEF-vdW": -2.81}, "tilt_of_each_tail_degrees": [47, 28, 34], "thickness_Å": 9.4, "gauche_bonds_within_the_cell's_tails": 0, "each_molecule's_bonds_to_the_face_Å": ["none", "N–Ge 2.08", "N–Ge 2.07"], "packings_relaxed_with_the_potential": 234, "DFT's_other_packings_above_it_eV_per_molecule": [0.0, 0.03, 0.05], "notes_on_the_results": {"doubts": ["Not every molecule has a bond to the face, going by distances."]}}, {"molecules_per_nm²": 3.74, "area_per_molecule_Å²": 26.8, "molecules_in_the_cell": 2, "k_points": "2×3", "energy_of_the_equation_per_molecule_eV": {"rev-vdW-DF2": -2.12, "r²SCAN+rVV10": -2.32, "optB88-vdW": -2.45, "BEEF-vdW": -1.57}, "energy_per_area_in_rev-vdW-DF2_eV_per_nm²": -7.9, "change_of_work_function_eV": {"rev-vdW-DF2": -3.23, "r²SCAN+rVV10": -3.31, "optB88-vdW": -3.24, "BEEF-vdW": -3.24}, "tilt_of_each_tail_degrees": [52, 45], "thickness_Å": 7.7, "gauche_bonds_within_the_cell's_tails": 0, "each_molecule's_bonds_to_the_face_Å": ["N–Ge 2.09", "N–Ge 2.15"], "packings_relaxed_with_the_potential": 236, "DFT's_other_packings_above_it_eV_per_molecule": [0.03, 0.13]}, {"molecules_per_nm²": 2.8, "area_per_molecule_Å²": 35.7, "molecules_in_the_cell": 1, "k_points": "3×3", "energy_of_the_equation_per_molecule_eV": {"rev-vdW-DF2": -2.41, "r²SCAN+rVV10": -2.62, "optB88-vdW": -2.73, "BEEF-vdW": -1.85}, "energy_per_area_in_rev-vdW-DF2_eV_per_nm²": -6.7, "change_of_work_function_eV": {"rev-vdW-DF2": -2.78, "r²SCAN+rVV10": -2.84, "optB88-vdW": -2.78, "BEEF-vdW": -2.77}, "tilt_of_each_tail_degrees": [59], "thickness_Å": 5.9, "gauche_bonds_within_the_cell's_tails": 0, "each_molecule's_bonds_to_the_face_Å": ["N–Ge 2.07"], "packings_relaxed_with_the_potential": 235, "DFT's_other_packings_above_it_eV_per_molecule": [0.02, 0.1]}], "between_the_densities": {"molecules_per_nm²_with_the_lowest_energy_per_molecule": {"rev-vdW-DF2": 2.8, "r²SCAN+rVV10": 2.8, "optB88-vdW": 2.8, "BEEF-vdW": 2.8}, "one_density_is_within_0.05_eV_of_the_lowest_in_every_method": true, "energy_of_each_added_molecule_eV": {"from 2.80 to 3.74 per nm²": {"rev-vdW-DF2": -1.3, "r²SCAN+rVV10": -1.4, "optB88-vdW": -1.6, "BEEF-vdW": -0.7}, "from 3.74 to 4.20 per nm²": {"rev-vdW-DF2": -0.6, "r²SCAN+rVV10": -0.2, "optB88-vdW": -0.8, "BEEF-vdW": -2.0}}, "note": "An added molecule's energy is a small difference between two layers, which magnifies their errors several times."}, "structure_of_one_layer": {"molecules_per_nm²": 3.74, "cell_Å": [[-8.294, 1.68, 0.0], [1.318, -6.722, 0.0], [0.0, 0.0, 42.0]], "atoms_Å": ["O -4.15 0.84 1.00 held", "Ge -2.33 -1.68 2.46 held", "Ge -1.67 -5.04 2.07 held", "O -1.84 0.10 2.16 held", "O -2.81 -3.46 2.16 held", "O -4.15 0.84 3.44 held", "O -2.33 -1.68 4.26 held", "Ge -4.15 0.84 5.28 held", "Ge -3.49 -2.52 5.51 held", "O -2.38 -4.05 5.39 held", "O -0.95 -6.03 5.39 held", "O -2.33 -1.68 6.68 held", "O -4.14 0.82 7.26", "Ge -2.32 -1.70 8.67", "Ge -1.65 -5.04 8.45", "O -1.87 0.13 8.60", "O -2.78 -3.51 8.54", "O -4.16 0.86 9.65", "O -2.27 -1.77 10.54", "Ge -4.13 0.82 11.43", "Ge -3.47 -2.55 11.88", "O -2.38 -4.16 11.88", "O -0.99 -6.07 11.70", "O -2.32 -1.69 13.03", "O -0.51 -4.20 1.00 held", "Ge -0.00 -0.00 2.46 held", "Ge 0.66 -3.36 2.07 held", "O -6.49 -3.26 2.16 held", "O -0.49 -1.78 2.16 held", "O -0.51 -4.20 3.44 held", "O -0.00 -0.00 4.26 held", "Ge -0.51 -4.20 5.28 held", "Ge -1.16 -0.84 5.51 held", "O -0.06 -2.37 5.39 held", "O -6.92 -2.67 5.39 held", "O -0.00 -0.00 6.68 held", "O -0.48 -4.20 7.30", "Ge 0.01 -0.02 8.67", "Ge 0.66 -3.37 8.56", "O -6.52 -3.23 8.61", "O -0.45 -1.83 8.56", "O -0.53 -4.20 9.79", "O 0.04 -0.07 10.55", "Ge -0.49 -4.25 11.72", "Ge -1.15 -0.89 11.87", "O -0.01 -2.45 11.90", "O -6.92 -2.68 11.72", "O -0.00 -0.00 13.02", "O -6.47 -0.84 1.00 held", "Ge -4.65 -3.36 2.46 held", "Ge -5.31 0.00 2.07 held", "O -4.17 -1.58 2.16 held", "O -5.14 -5.14 2.16 held", "O -6.47 -0.84 3.44 held", "O -4.65 -3.36 4.26 held", "Ge -6.47 -0.84 5.28 held", "Ge -5.82 -4.20 5.51 held", "O -6.03 0.99 5.39 held", "O -4.60 -0.99 5.39 held", "O -4.65 -3.36 6.68 held", "O -6.48 -0.87 7.30", "Ge -4.64 -3.37 8.67", "Ge -5.33 -0.02 8.45", "O -4.19 -1.54 8.59", "O -5.10 -5.19 8.55", "O -6.47 -0.82 9.79", "O -4.61 -3.41 10.55", "Ge -6.43 -0.86 11.70", "Ge -5.80 -4.22 11.86", "O -5.95 0.96 11.80", "O -4.55 -0.95 11.69", "O -4.69 -3.32 13.04", "N -6.19 -1.00 13.77", "C -5.26 -0.11 14.53", "C -5.76 0.13 15.96", "C -6.90 1.16 16.03", "C -7.38 1.42 17.45", "C -8.44 2.52 17.53", "C -8.90 2.84 18.95", "C -9.92 3.98 19.01", "C -10.37 4.33 20.42", "H -5.84 -1.98 13.84", "H -7.13 -0.92 14.16", "H -5.21 0.86 14.02", "H -4.27 -0.59 14.51", "H -6.07 -0.83 16.42", "H -4.91 0.49 16.57", "H -7.75 0.85 15.39", "H -6.54 2.10 15.58", "H -7.80 0.49 17.89", "H -6.53 1.69 18.10", "H -8.02 3.44 17.07", "H -9.31 2.24 16.91", "H -8.02 3.11 19.57", "H -9.33 1.93 19.41", "H -10.80 3.71 18.39", "H -9.48 4.88 18.53", "H -9.52 4.66 21.04", "H -10.82 3.46 20.92", "H -11.11 5.14 20.42", "N -0.49 -4.64 13.83", "C -0.70 -3.59 14.86", "C -2.05 -3.68 15.56", "C -2.22 -2.48 16.48", "C -3.45 -2.53 17.38", "C -3.48 -1.37 18.38", "C -4.72 -1.30 19.26", "C -4.74 -0.07 20.16", "C -6.02 0.06 21.00", "H 0.37 -5.22 13.93", "H -1.25 -5.33 13.90", "H -0.66 -2.60 14.37", "H 0.11 -3.67 15.62", "H -2.85 -3.69 14.80", "H -2.10 -4.62 16.14", "H -2.25 -1.57 15.86", "H -1.32 -2.38 17.12", "H -4.37 -2.52 16.76", "H -3.47 -3.49 17.93", "H -2.58 -1.44 19.03", "H -3.37 -0.42 17.83", "H -4.79 -2.22 19.88", "H -5.63 -1.30 18.62", "H -4.62 0.83 19.54", "H -3.86 -0.10 20.83", "H -6.15 -0.81 21.66", "H -6.91 0.12 20.35", "H -5.99 0.96 21.63"]}, "run_times": ["rev-vdW-DF2 relaxation of a molecule in VASP, with the learned potential PET-MAD-S choosing the steps, 2 runs (28 atoms): 209 to 240 s each on 32 vCPUs (AMD EPYC, Intel Xeon).", "single points of a molecule in VASP, in rev-vdW-DF2, optB88-vdW, BEEF-vdW (28 atoms): 288 s on 32 vCPUs (AMD EPYC).", "single points of a molecule in VASP, in r²SCAN+rVV10 (28 atoms): 267 s on 32 vCPUs (AMD EPYC).", "search over packings with the learned potential PET-MAD-S and D3, 12 runs (92 to 180 atoms): 357 to 1,446 s each on 32 vCPUs (AMD EPYC, Intel Xeon).", "rev-vdW-DF2 relaxation in VASP, with the learned potential PET-MAD-S choosing the steps, 17 runs (72 to 180 atoms): 395 to 1,673 s each on 32 vCPUs (AMD EPYC, Intel Xeon).", "single points in VASP, in rev-vdW-DF2, optB88-vdW, BEEF-vdW, 5 runs (72 to 180 atoms): 552 to 1,390 s each on 32 vCPUs (AMD EPYC, Intel Xeon).", "single points in VASP, in r²SCAN+rVV10, 6 runs (48 to 180 atoms): 466 to 2,124 s each on 32 vCPUs (AMD EPYC, Intel Xeon).", "single points in VASP, in rev-vdW-DF2, with spin, 3 runs (76 to 180 atoms): 389 to 1,081 s each on 32 vCPUs (Intel Xeon).", "search over packings with the learned potential PET-MAD-S and D3, 6 runs (58 to 76 atoms): 200 to 649 s each on 16 vCPUs (AMD EPYC, Intel Xeon).", "rev-vdW-DF2 relaxation in VASP, with the learned potential PET-MAD-S choosing the steps, 3 runs (48 atoms): 533 to 805 s each on 16 vCPUs (AMD EPYC, Intel Xeon).", "single points in VASP, in rev-vdW-DF2, optB88-vdW, BEEF-vdW (48 atoms): 926 s on 16 vCPUs (AMD EPYC)."]}